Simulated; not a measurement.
{"reaction": "Ru(CO)3 + SiH2Cl2 → RuH(SiHCl2)(CO)3", "what": "Oxidative addition in the gas: the metal inserts into the Si–H bond of SiH2Cl2.", "about": "One reaction of two uncharged molecules in the gas. The first is a precursor for atomic layer or chemical vapour deposition, a fragment of one or the product of its earlier exchanges, and the other a co-reactant, etchant, by-product or radical that it may meet. Such reactions run where doses overlap, and are only analogues of those on a surface. The reaction was listed by rule, so the same pair may react faster in another way, and its molecules may never have been made. Each is taken as a monomer, though some, such as BH3 and many of Al's, dimerise. Formulas show which atoms are joined, and no multiple bonds.", "method": {"program": "PySCF 2.15.1, in Gaussian basis sets with density fitting. Elements beyond Kr have scalar-relativistic core potentials, and lighter ones no relativity.", "search": "The learned potential OrbMol-v2 searched each molecule's shapes, conformers and spins. It sought the path from random guesses with the bonds half made, and by drawing the free molecules together, and followed each saddle down on both sides. Isomers of one complex are taken to interconvert freely.", "structures": "The lowest few forms of each molecule and the lowest path's saddles were relaxed in ωB97X-D3(BJ), in def2-TZVP with def2-SVP on C and H. So were that path's intermediates, and the reactants' complex and the deepest one where the potential binds them by over 34 kJ/mol, in one whole spin. That functional also gave the harmonic vibrations (by finite differences), the dipoles, the Mayer bond orders and the Hirshfeld charges, whose free atoms are spherical, spin-restricted Hartree–Fock ones. A structure that is marked as repeated is ωB97X-V's instead, as are its vibrations.", "energies": "Single points on those structures in def2-TZVPD, with no counterpoise correction. ωB97M-V is the main method, and each molecule has the spin that is lowest in it. Open shells are unrestricted, and so is a singlet saddle, pair's complex or molecule with a partly filled d shell, where ωB97X-D3(BJ) finds that lower. Those states were tested for stability only in that functional, from which the others start. The d⁰ molecules of Cr, Ru and Os were tested too, unless a doubt says otherwise, but are taken as open shells only where all four functionals prefer that by 8 kJ/mol or more, since exact exchange favours it. Other singlet molecules are restricted and untested. r²SCAN has no exact exchange, and usually puts barriers too low. Spin–orbit coupling is left out, but for the levels of free O, OH and halogen atoms, which are from separate first-order PBE0 runs in our DFT code.", "CCSD(T)": "On restricted Hartree–Fock orbitals with a frozen core, in def2-TZVPP, plus MP2's change on going to def2-QZVPP. It isn't extrapolated to a complete basis. Transition metals' outer s and p shells, and the d shells of Ga to Br and In to I, are correlated in these valence bases with no counterpoise correction, which overbinds their saddles and complexes (by up to 26 kJ/mol, or 39%, in a few tests in MP2).", "thermal_terms": "Ideal gases at 1 bar, of rigid rotors with unscaled harmonic vibrations, each in one conformer. The entropy of modes under about 100 cm⁻¹ is damped by Grimme's formula. All the methods share these terms.", "rates": "Transition-state theory from the free reactants over each saddle, with Eckart's tunnelling. That is in series with their meeting, as hard spheres 5 Å across, and with the products' parting, by detailed balance with such a meeting (or for a single product, with its falling apart at kT/h). They're forward rates, in the limit of high pressure, with any complex in a steady state. An error of 10 kJ/mol changes one eightfold at 300 °C. The shared entropies' error can be tenfold too, and isn't in the spread."}, "known_errors": ["Against measurements on small molecules, ωB97M-V missed three of our five marks. Its reaction enthalpies are off by 7 kJ/mol on average (8%) in 27 cases with no transition metal, which passed, and by 20 (24%) in 14 with one, which missed. Its 16 rates of abstraction are off threefold on average, which passed. Its 12 other rates are off twentyfold, and their changes between like cases by 106%, which missed. The worst are its only two of transition metals: Ti(NMe2)4 with NH3 is ten million times too slow, for no known reason, and Fe(CO)4 with H2, which changes spin, 20,000 times too fast. Its 20 activation energies are off by 7 kJ/mol (42%), which missed. In that order CCSD(T), which lacks that Ti case, is off by 6%, 16%, elevenfold, eightfold and 21%. Four more cases have no calculated rate. Nearly all the rates are of silanes and germanes, and none is of Mo, W, Ru, Rh or Ir, nor of an exchange between centres, a silylation, an addition to an oxo or a transfer of O.", "In 47 random cases with a rate, most of them small, a separate search from other random starts gave one over ten times higher in 1 (2%), by 300,000 times, and over ten times lower in 2.", "DFT refines only the potential's lowest saddle for a stage, unless that fails. "], "molecules": {"Ru(CO)3": {"spin": "singlet", "other_spins_over_it_kJ_mol": {"triplet": {"ωB97M-V": 24.8, "PW6B95-D3(BJ)": 34.9, "PBE0-D3(BJ)": 30.8, "r²SCAN-D4": 33.9}}, "charges_e": ["Ru +0.20"], "dipole_D": 2.7, "symmetry_number": 1}, "SiH2Cl2": {"spin": "singlet", "reacting_bonds": ["Si–H 1.47 Å, order 0.94"], "charges_e": ["Si +0.35"], "dipole_D": 1.23, "symmetry_number": 2}, "RuH(SiHCl2)(CO)3": {"spin": "singlet", "reacting_bonds": ["Ru–Si 2.27 Å, order 1.06", "Ru–H 1.64 Å, order 0.81"], "charges_e": ["Ru +0.18"], "dipole_D": 3.54, "symmetry_number": 1}}, "the_parted_bond_in_the_product": "Si–H 2.72 Å, order 0.00", "reaction_enthalpy_at_298_K_kJ_mol": {"ωB97M-V": -195.3, "PW6B95-D3(BJ)": -177.9, "PBE0-D3(BJ)": -187.0, "r²SCAN-D4": -185.8, "CCSD(T)": -185.6, "range": "17.4 kJ/mol, 9% of their mean size", "signs": "agree"}, "of_which_zero_point_kJ_mol": 3.0, "reaction_entropy_at_298_K_J_mol_K": -179.0, "ωB97M-V_reaction_free_energy_at_1_bar_kJ_mol": {"100 °C": -127.8, "200 °C": -109.1, "300 °C": -90.5, "400 °C": -72.1}, "paths": [{"whole_spin": "singlet", "tries": 64, "path": "The lowest found. A lower one may exist.", "stages": [{"repeated": "So it was repeated in ωB97X-V, which gave any structure and vibrations here.", "no_barrier": "On the potential the free reactants can fall together into the product with no barrier. ωB97X-V single points at 20 places on that approach, from +5 to -197 kJ/mol over those molecules in their lowest spins (with the zero of the first run), show none over 4 kJ/mol, though one between two of them wouldn't show, and that functional and basis tend to bind more than ωB97M-V does."}]}], "rates": {"no_saddle": "The methods enter only by the reaction's free energy, so their agreement says nothing of the rate's error.", "°C": [100, 200, 300, 400], "log10_rate_constant_cm3_per_molecule_and_s": {"hard spheres": [-9.6, -9.5, -9.5, -9.4]}, "ωB97M-V_log10_chance_per_collision": [0.0, 0.0, 0.0, 0.0], "ωB97M-V_limited_at_300_°C_by": "the reactants' meeting, so this is only a ceiling, and the need to line up can make the real rate far lower"}, "doubts": ["A single product has to lose its energy in collisions, so at a reactor's low pressure the rate can be far lower, or the product may fall apart in another way."], "run_times": ["search over shapes, conformers and spins, with the learned potential OrbMol-v2, 3 runs (5 to 12 atoms): 13 to 59 s each on 4 vCPUs (AMD EPYC, Intel Xeon).", "ωB97X-D3(BJ) relaxations and vibrations, and single points in four functionals, in PySCF, 2 runs (7 to 12 atoms): 2,495 to 2,547 s each on 16 vCPUs (AMD EPYC, Intel Xeon).", "ωB97X-D3(BJ) relaxations and vibrations, and single points in four functionals, in PySCF (5 atoms): 66 s on 4 vCPUs (AMD EPYC).", "search for a reaction's path, with the learned potential OrbMol-v2 (12 atoms): 325 s on 16 vCPUs (AMD EPYC).", "ωB97X-D3(BJ) single points along a path, and a saddle search from its top, in PySCF (12 atoms): 4,278 s on 16 vCPUs (AMD EPYC).", "ωB97X-V single points along a path, in PySCF (12 atoms): 1,611 s on 32 vCPUs (AMD EPYC).", "ωB97X-D3(BJ) relaxation of a complex, in PySCF (12 atoms): 1,326 s on 16 vCPUs (Intel Xeon).", "CCSD(T) in a triple-zeta basis, and MP2 in that and a quadruple-zeta one, in PySCF (7 atoms): 1,041 s on 8 vCPUs (AMD EPYC).", "CCSD(T) in a triple-zeta basis, and MP2 in that and a quadruple-zeta one, in PySCF (5 atoms): 63 s on 4 vCPUs (AMD EPYC).", "CCSD(T) in a triple-zeta basis, and MP2 in that and a quadruple-zeta one, in PySCF (12 atoms): 3,305 s on 32 vCPUs (AMD EPYC)."]}